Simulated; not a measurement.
{"material": "R-3m Sb(0001) on Fm-3m Rb₂PbCl₆(111)", "family": "metals on semiconductors and insulators", "design": {"substrate": "Rb2PbCl6", "film": "Sb", "fit": 1}, "method": "One abrupt interface between two stoichiometric slabs in vacuum, at 0 K, with the film strained to the substrate. Indices are on the axes of each space group's standard setting. Each crystal was relaxed beforehand in r²SCAN+rVV10 in VASP. The learned potential PET-MAD ranked its faces and endings, and with D3 chose the arrangement, and but for magnetic metals and some other magnets set the film's thinning and inner displacements and each slab's far face, which DFT holds as they are. r²SCAN+rVV10 in our DFT code (PAW, 480 eV, dipole correction) relaxed up to 6 Å on each side of the interface, and the same atoms of each slab alone, for up to three pairs of endings. The values are those of the pair with the highest work of separation less the cost of its two cuts, which is the potential's less what the bare slabs gain in DFT. Band edges are those of the unstrained bulk crystals in HSE06, plus any spin–orbit shift from r²SCAN in VASP, lined up by the atoms' potentials in each slab's middle, and followed to the interface along any field there.", "check_against_measurements": {"summary": "The barriers were compared with published measurements on 249 pairs, whatever face was measured and with a pair's two barriers related by its measured gap, and were 0.45 eV off for electrons and 0.53 for holes (root mean square), with the largest misses on wide gaps. Their differences between two substrates under one metal beat predicting none, though for electrons only narrowly without the gaps of over 5 eV, but those between two metals on one substrate didn't: they were 0.44 eV off against 0.38, though 70% of those measured at 0.2 eV or more had the right sign. The works were compared with those of 62 pairs, mostly from liquid drops on ceramics or glass and then raised by 28% (the median by which the solid metals' calculated surface energies exceed their liquids' measured surface tensions), and were 0.76 J/m² too high on average, most of all on nitrides, SiC and diamond, and their differences were worse than predicting none (1.04 against 0.54 J/m²). The dipole is unchecked. Where two metals' barriers were calculated to differ by 0.65 eV or more, the measured difference was typically a third of that, so a ranking of metals is the calculation's, and may not hold in real contacts. The 25 electron barriers that were calculated at 0.6 eV or less, with 1.5 eV or more for holes, were 0.5 eV too low on average. About a fifth of the library was added after this comparison: most of its magnets, ordered alloys and semimetals, every crystal of over 24 atoms, and those with Pr, Nd or a noble gas. Eleven electron barriers with those metals, seven of them Cr's, were then 0.77 eV off, or 0.43 without Cr on BN, which was 2.2 eV too low. Three more were stopped unfinished.", "properties": {"electron barrier": {"bar": "missed, with an error in a change of substrate of 0.63 eV, against a bar of 0.40 and 1.31 for predicting no change", "least_change_taken_as_resolved": "0.65 eV"}, "hole barrier": {"bar": "missed, with an error in a change of substrate of 0.80 eV, against a bar of 0.40 and 1.71 for predicting no change", "least_change_taken_as_resolved": "0.8 eV"}}, "failed": {"a barrier's change between two metals on one substrate": "an error of 0.44 eV, against a bar of 0.40 and 0.38 for predicting no change", "work of separation": "an error in a change of 1.04 J/m², against a bar of 0.45 and 0.54 for predicting no change"}}, "known_limit": "Against measurements of liquid metals on crystals with a gap, this method's works of separation did worse than predicting no change. They are those of ideal, clean faces, and can be many times the measured ones, above all on diamond, SiC and nitrides. Our DFT code often warns that a k-mesh, which is shifted off Γ, lacks the crystal's symmetry. For 107 bulk crystals with that warning, the HSE06 gaps were within 0.1 eV of VASP's. Its effect on the slabs is untested.", "warnings": ["Nothing tests how far the two crystals would react in time, or whether this interface could be grown. Other faces, endings or oxygen contents can give very different values."], "caution": "Some of these results are doubtful; see the notes after them.", "substrate": {"formula": "Rb2PbCl6", "space_group": "Fm-3m", "lattice_lengths_A": [10.141, 10.141, 10.141], "face": "(111)", "cells_in_the_ending": 1, "outer_planes_before_relaxing": "RbCl₃, Pb at 1.5 Å, RbCl₃ at 2.9 Å", "on_the_relaxed_bare_face": "each element's outermost atom lies at a depth of 0.0 Å for Cl, 0.3 Å for Rb and 1.4 Å for Pb", "hse06_gap_eV": 2.28, "r2scan_rvv10_gap_without_spin_orbit_coupling_eV": 1.46, "spin_orbit_coupling_included": true, "bare_ionisation_energy_eV": 7.91, "bare_electron_affinity_eV": 5.63}, "film": {"formula": "Sb", "space_group": "R-3m", "lattice_lengths_A": [4.33, 4.33, 11.337], "face": "(0001)", "cells_in_the_ending": 1, "outer_planes_before_relaxing": "Sb, Sb at 1.5 Å", "note": "The lattice lengths are the unstrained crystal's, and the bare levels the strained film's.", "bare_work_function_eV": 4.02}, "fit": "3 cells of Sb(0001) on 1 of Rb₂PbCl₆(111), with [1-100] along [10-1], in 44.5 Å² and 60 atoms; the film is strained by −4.4% and −4.4% in the plane and +6.1% along its normal", "values": {"electron_barrier_eV": 0.15, "hole_barrier_eV": 2.13, "work_of_separation_J_per_m2": 0.61, "shortest_distance_across_A": 2.78, "interface_dipole_eV": -1.75}, "standard_errors": {"electron_barrier_eV": 0.2, "hole_barrier_eV": 0.2, "interface_dipole_eV": 0.2}, "definitions": {"electron_barrier_eV": "The substrate's conduction edge less the Fermi level.", "hole_barrier_eV": "The Fermi level less the substrate's valence edge.", "work_of_separation_J_per_m2": "The energy to part the interface into two relaxed slabs, with the film still strained.", "shortest_distance_across_A": "The shortest distance between an atom of the substrate and one of the film.", "interface_dipole_eV": "How far joining raises the film's levels against the substrate's, from where a common vacuum level puts them.", "standard_errors": "Rough allowances for tied endings, a field in a slab, charge in r²SCAN's bands or a semimetal's gap on the k-mesh. They aren't statistical, and leave out the method's own error."}, "search": ["the learned potential PET-MAD, with D3's dispersion, relaxed 32 placings, and has a work of separation of 0.60 J/m² for this one", "Rb₂PbCl₆ ends, before relaxing and in one cell of its face, in RbCl₃, Pb at 1.5 Å, RbCl₃ at 2.9 Å", "Sb ends, before relaxing and in one cell of its face, in Sb, Sb at 1.5 Å"], "other_endings": [], "bonding": "shortest distance across 2.78 Å (Sb–Cl, the film's atom first); contacts within 1.17 times their covalent radii and 0.7 Å of both atoms' shortest: Sb–Cl 6.7 per nm² at 2.78–2.80 Å, Sb–Rb 2.2 per nm² at 3.80 Å", "structure": {"cell_A": [[7.171, 0.0, 0.0], [-3.585, 6.21, 0.0], [0.0, 0.0, 51.2]], "symbols": "Rb Cl Cl Cl Pb Cl Cl Cl Rb Rb Cl Cl Cl Pb Cl Cl Cl Rb Rb Cl Cl Cl Pb Cl Cl Cl Rb Rb Cl Cl Cl Pb Cl Cl Cl Rb Sb Sb Sb Sb Sb Sb Sb Sb Sb Sb Sb Sb Sb Sb Sb Sb Sb Sb Sb Sb Sb Sb Sb Sb", "substrate_atoms": 36, "positions_from_the_learned_potential_A": [[0.0, 4.14, 7.15], [5.35, 1.05, 6.9], [3.58, 4.12, 6.88], [1.81, 1.06, 6.88], [0.0, 0.0, 8.3], [-1.81, 5.19, 9.82], [-0.0, 2.05, 9.82], [1.81, 5.19, 9.82], [3.59, 2.07, 9.86], [-0.0, 0.0, 12.77], [1.79, 3.1, 12.77], [3.59, 0.0, 12.77], [5.38, 3.1, 12.77], [3.59, 2.07, 14.23], [5.38, 1.04, 15.7], [3.59, 4.14, 15.7], [1.79, 1.04, 15.7], [0.0, 4.14, 15.7], [3.59, 2.07, 18.63], [-1.79, 5.17, 18.63], [0.0, 2.07, 18.63], [1.79, 5.17, 18.63], [-0.0, 4.14, 20.09], [1.79, 3.11, 21.55], [-0.0, 6.21, 21.55], [-1.79, 3.11, 21.55], [-0.0, 0.0, 21.55], [-0.01, 4.15, 24.24], [5.56, 1.32, 24.69], [3.26, 4.18, 24.66], [1.93, 0.76, 24.66], [0.01, 0.0, 26.29], [-2.08, 4.39, 28.64], [0.83, 2.19, 28.65], [1.28, 5.85, 28.65], [3.57, 2.09, 26.99], [5.96, 2.06, 44.32], [3.57, 2.06, 42.72], [1.18, 6.21, 40.25], [-1.21, 6.2, 38.66], [3.57, 2.06, 36.26], [4.76, 0.0, 34.65], [-1.19, 2.09, 32.26], [3.56, 2.07, 30.78], [2.37, 4.13, 44.32], [-0.02, 4.13, 42.72], [1.18, 2.07, 40.25], [5.96, 2.06, 38.66], [-0.02, 4.13, 36.26], [1.18, 2.06, 34.66], [2.34, 4.14, 32.27], [-0.02, 4.13, 30.52], [-1.21, 6.2, 44.32], [3.57, 6.2, 42.72], [4.76, 4.14, 40.25], [2.37, 4.13, 38.66], [3.57, 6.2, 36.26], [4.75, 4.13, 34.65], [-1.2, 6.17, 32.26], [3.57, 6.2, 30.71]], "relaxed_positions_A": [[0.0, 4.14, 7.15], [5.35, 1.05, 6.9], [3.58, 4.12, 6.88], [1.81, 1.06, 6.88], [0.0, 0.0, 8.3], [-1.81, 5.19, 9.82], [-0.0, 2.05, 9.82], [1.81, 5.19, 9.82], [3.59, 2.07, 9.86], [0.0, 0.0, 12.77], [1.79, 3.1, 12.77], [3.59, 0.0, 12.77], [5.38, 3.1, 12.77], [3.59, 2.07, 14.23], [5.38, 1.04, 15.7], [3.59, 4.14, 15.7], [1.79, 1.04, 15.7], [0.0, 4.14, 15.7], [3.59, 2.07, 18.63], [-1.79, 5.17, 18.63], [0.0, 2.07, 18.63], [1.79, 5.17, 18.63], [0.0, 4.14, 20.09], [1.79, 3.11, 21.55], [0.0, 6.21, 21.55], [-1.79, 3.11, 21.55], [0.0, 0.0, 21.55], [-0.0, 4.15, 24.25], [5.55, 1.3, 24.66], [3.28, 4.17, 24.64], [1.92, 0.77, 24.64], [0.0, 0.0, 26.27], [-2.06, 4.39, 28.58], [0.8, 2.22, 28.59], [1.25, 5.81, 28.58], [3.57, 2.08, 26.98], [5.96, 2.07, 44.35], [3.57, 2.07, 42.75], [1.18, 6.21, 40.28], [-1.21, 6.21, 38.69], [3.57, 2.07, 36.28], [4.77, 0.01, 34.67], [-1.17, 2.11, 32.26], [3.58, 2.07, 30.78], [2.37, 4.14, 44.35], [-0.02, 4.14, 42.75], [1.18, 2.07, 40.28], [5.96, 2.07, 38.69], [-0.02, 4.14, 36.28], [1.19, 2.05, 34.67], [2.33, 4.14, 32.26], [-0.01, 4.14, 30.44], [-1.21, 6.21, 44.35], [3.57, 6.21, 42.75], [4.77, 4.14, 40.28], [2.37, 4.14, 38.69], [3.57, 6.21, 36.28], [4.75, 4.13, 34.67], [-1.19, 6.16, 32.26], [3.57, 6.21, 30.71]], "largest_force_eV_per_A": 0.052}, "notes_on_the_results": {"warnings": ["The Fermi level has reached r²SCAN's own conduction band, whose carriers hold it back, so the barriers are less sure. The edges are read just behind the relaxed atoms.", "Sb has few states at its Fermi level, which its faces, strain or doping can therefore move, and it's calculated without spin–orbit coupling.", "The joined cell has rearranged, moving an atom of Cl in Rb₂PbCl₆ by 1.4 Å, and another search could end elsewhere.", "The crystals have begun to react or mix, and the values include that. These atoms have lost at least half of their shortest bonds to their own crystal, and are bonded to the other: 3 Cl of Rb₂PbCl₆ (from Pb to Sb)."]}, "run_times": ["structure search with the learned potential PET-MAD and D3 (60 atoms): 164 s on 16 vCPUs (AMD EPYC).", "r²SCAN+rVV10 potentials and edges of a bulk crystal in our DFT code (9 atoms): 5 s on 16 vCPUs (AMD EPYC).", "HSE06 band edges of a bulk crystal in our DFT code (9 atoms): 6 s on 16 vCPUs (AMD EPYC).", "r²SCAN+rVV10 relaxation of a slab in our DFT code, 3 runs (24 to 60 atoms): 26 to 241 s each on 16 vCPUs (AMD EPYC).", "r²SCAN+rVV10 single point of a slab in our DFT code (60 atoms): 219 s on 60 vCPUs (Intel Xeon).", "r²SCAN+rVV10 single point of a slab in our DFT code, 2 runs (24 to 36 atoms): 100 to 146 s each on 16 vCPUs (AMD EPYC)."]}